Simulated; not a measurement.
{"material": "I4/mmm Sr₄As₂O(110) on Cmc2₁ Rb₂Se₃(110)", "family": "junctions of semiconductors and insulators", "design": {"substrate": "Rb2Se3", "film": "Sr4As2O", "fit": 1}, "method": "One abrupt interface between two stoichiometric slabs in vacuum, at 0 K, with the film strained to the substrate. Indices are on the axes of each space group's standard setting. Each crystal was relaxed beforehand in r²SCAN+rVV10 in VASP. The learned potential PET-MAD ranked its faces and endings, and with D3 chose the arrangement, and but for magnetic metals and some other magnets set the film's thinning and inner displacements and each slab's far face, which DFT holds as they are. r²SCAN+rVV10 in our DFT code (PAW, 480 eV, dipole correction) relaxed up to 6 Å on each side of the interface, and the same atoms of each slab alone, for up to three pairs of endings. The values are those of the pair with the highest work of separation less the cost of its two cuts, which is the potential's less what the bare slabs gain in DFT. Band edges are those of the unstrained bulk crystals in HSE06, plus any spin–orbit shift from r²SCAN in VASP, lined up by the atoms' potentials in each slab's middle, and followed to the interface along any field there.", "check_against_measurements": {"summary": "The valence offsets were compared with published measurements on 103 pairs, whatever face was measured, and the conduction offsets on 40, many of them derived from measured gaps. They were 0.91 and 0.93 eV off (root mean square). Half of the valence offsets were within 0.38 eV, but 19 missed by over 1 eV, and the worst by 3.9 eV. Sorted afterwards, those with a face that is said to be made neutral by a partly filled plane, or with a warning of a field, did no better than predicting no change, and those with a gap of over 6 eV were about 1.2 eV off. The work and the dipole are unchecked. About a fifth of the library was added after this comparison: most of its magnets, ordered alloys and semimetals, every crystal of over 24 atoms, and those with Pr, Nd or a noble gas.", "properties": {"valence offset": {"bar": "missed, with a mean error in a change of 0.92 eV, against a bar of 0.35 and 1.76 for predicting no change", "least_change_taken_as_resolved": "0.95 eV"}, "conduction offset": {"bar": "missed, with a mean error in a change of 0.70 eV, against a bar of 0.35 and 1.42 for predicting no change", "least_change_taken_as_resolved": "0.95 eV"}}}, "known_limit": "Our DFT code often warns that a k-mesh, which is shifted off Γ, lacks the crystal's symmetry. For 107 bulk crystals with that warning, the HSE06 gaps were within 0.1 eV of VASP's. Its effect on the slabs is untested.", "warnings": ["Nothing tests how far the two crystals would react in time, or whether this interface could be grown. Other faces, endings or oxygen contents can give very different values."], "caution": "Some of these results are doubtful; see the notes after them.", "substrate": {"formula": "Rb2Se3", "space_group": "Cmc2_1", "lattice_lengths_A": [7.808, 10.818, 7.88], "face": "(110)", "cells_in_the_ending": 1, "outer_planes_before_relaxing": "RbSe, Se at 1.3 Å, RbSe at 2.1 Å", "on_the_relaxed_bare_face": "each element's outermost atom lies at a depth of 0.0 Å for Se and 0.1 Å for Rb", "hse06_gap_eV": 1.54, "r2scan_rvv10_gap_without_spin_orbit_coupling_eV": 0.94, "spin_orbit_coupling_included": true, "bare_ionisation_energy_eV": 4.41, "bare_electron_affinity_eV": 2.87}, "film": {"formula": "Sr4As2O", "space_group": "I4/mmm", "lattice_lengths_A": [4.839, 4.839, 16.302], "face": "(110)", "cells_in_the_ending": 1, "outer_planes_before_relaxing": "Sr, Sr₂As₂O at 1.7 Å (the cut goes through a plane of Sr₂, and leaves it partly filled, with Sr)", "on_the_relaxed_bare_face": "each element's outermost atom lies at a depth of 0.0 Å for Sr, 1.4 Å for O and 1.6 Å for As", "note": "The lattice lengths are the unstrained crystal's, and the bare levels the strained film's.", "hse06_gap_eV": 1.75, "r2scan_rvv10_gap_without_spin_orbit_coupling_eV": 1.52, "spin_orbit_coupling_included": true, "bare_ionisation_energy_eV": 2.24, "bare_electron_affinity_eV": 0.49}, "fit": "2 cells of Sr₄As₂O(110) on 2 of Rb₂Se₃(110), with [1-10] along [1-10], in 105.1 Å² and 178 atoms; the film is strained by −2.5% and −3.3% in the plane and +1.9% along its normal", "values": {"valence_offset_eV": 1.07, "conduction_offset_eV": 1.27, "work_of_separation_J_per_m2": 0.66, "shortest_distance_across_A": 2.47, "interface_dipole_eV": -1.1, "alignment": "staggered (type II), with the lower conduction edge in Rb₂Se₃ and the higher valence edge in Sr₄As₂O"}, "standard_errors": {"valence_offset_eV": 0.2, "conduction_offset_eV": 0.2, "interface_dipole_eV": 0.2}, "definitions": {"valence_offset_eV": "The film's valence edge less the substrate's.", "conduction_offset_eV": "The film's conduction edge less the substrate's.", "work_of_separation_J_per_m2": "The energy to part the interface into two relaxed slabs, with the film still strained.", "shortest_distance_across_A": "The shortest distance between an atom of the substrate and one of the film.", "interface_dipole_eV": "How far joining raises the film's levels against the substrate's, from where a common vacuum level puts them.", "standard_errors": "Rough allowances for tied endings, a field in a slab, charge in r²SCAN's bands or a semimetal's gap on the k-mesh. They aren't statistical, and leave out the method's own error."}, "search": ["the learned potential PET-MAD, with D3's dispersion, relaxed 32 placings, and has a work of separation of 0.71 J/m² for this one", "Rb₂Se₃ ends, before relaxing and in one cell of its face, in RbSe, Se at 1.3 Å, RbSe at 2.1 Å", "Sr₄As₂O ends, before relaxing and in one cell of its face, in Sr, Sr₂As₂O at 1.7 Å (the cut goes through a plane of Sr₂, and leaves it partly filled, with Sr)"], "other_endings": [], "bonding": "shortest distance across 2.47 Å (As–Se, the film's atom first); contacts within 1.17 times their covalent radii and 0.7 Å of both atoms' shortest: As–Se 1.0 per nm² at 2.47 Å, Sr–Se 6.7 per nm² at 3.00–3.45 Å, Sr–Rb 2.9 per nm² at 3.66–3.93 Å, As–Rb 1.9 per nm² at 3.80 Å", "structure": {"cell_A": [[6.671, 0.0, 0.0], [0.0, 15.761, 0.0], [0.0, 0.0, 64.0]], "symbols": "Rb Se Se Rb Se Se Rb Se Se Rb Rb Se Se Rb Se Se Rb Se Se Rb Rb Se Se Rb Se Se Rb Se Se Rb Rb Se Se Rb Se Se Rb Se Se Rb Rb Se Se Rb Se Se Rb Se Se Rb Rb Se Se Rb Se Se Rb Se Se Rb Rb Se Se Rb Se Se Rb Se Se Rb Rb Se Se Rb Se Se Rb Se Se Rb Sr Sr Sr As As O Sr Sr Sr Sr As As O Sr Sr Sr Sr As As O Sr Sr Sr Sr As As O Sr Sr Sr Sr As As O Sr Sr Sr Sr As As O Sr Sr Sr Sr As As O Sr Sr Sr Sr As As O Sr Sr Sr Sr As As O Sr Sr Sr Sr As As O Sr Sr Sr Sr As As O Sr Sr Sr Sr As As O Sr Sr Sr Sr As As O Sr Sr Sr Sr As As O Sr", "substrate_atoms": 80, "positions_from_the_learned_potential_A": [[5.36, 0.15, 7.49], [2.04, 0.95, 7.33], [0.81, 2.46, 8.68], [1.75, 6.05, 9.44], [5.13, 5.17, 9.5], [0.15, 1.2, 10.59], [3.54, 2.2, 10.61], [4.53, 6.54, 11.37], [2.99, 5.16, 12.59], [6.35, 3.94, 12.72], [1.05, 0.0, 13.7], [4.41, 1.22, 13.82], [2.89, 2.62, 15.03], [3.89, 6.16, 15.75], [0.61, 5.16, 15.89], [2.23, 1.22, 16.86], [5.61, 2.22, 17.0], [6.61, 6.56, 17.72], [5.09, 5.16, 18.93], [1.79, 3.94, 19.05], [3.15, 0.0, 20.03], [6.52, 1.22, 20.16], [4.99, 2.62, 21.36], [5.99, 6.16, 22.08], [2.71, 5.16, 22.22], [4.33, 1.22, 23.19], [1.04, 2.22, 23.33], [2.05, 6.56, 24.05], [0.52, 5.16, 25.26], [3.89, 3.94, 25.38], [5.25, 0.0, 26.36], [1.95, 1.22, 26.49], [0.51, 2.59, 27.83], [1.63, 6.11, 28.28], [5.01, 5.11, 28.37], [6.52, 1.16, 29.7], [3.23, 1.92, 29.76], [4.46, 6.58, 30.16], [2.98, 5.17, 31.55], [6.38, 4.15, 31.31], [5.36, 8.03, 7.49], [2.04, 8.83, 7.33], [0.81, 10.34, 8.68], [1.75, 13.93, 9.44], [5.13, 13.05, 9.5], [0.15, 9.08, 10.59], [3.54, 10.08, 10.61], [4.53, 14.42, 11.37], [2.99, 13.04, 12.59], [6.35, 11.82, 12.72], [1.05, 7.88, 13.7], [4.41, 9.1, 13.82], [2.89, 10.5, 15.03], [3.89, 14.04, 15.75], [0.61, 13.04, 15.89], [2.23, 9.1, 16.86], [5.61, 10.1, 17.0], [6.61, 14.44, 17.72], [5.09, 13.04, 18.93], [1.79, 11.82, 19.05], [3.15, 7.88, 20.03], [6.52, 9.1, 20.16], [4.99, 10.5, 21.36], [5.99, 14.04, 22.08], [2.71, 13.04, 22.22], [4.33, 9.1, 23.19], [1.04, 10.1, 23.33], [2.05, 14.44, 24.05], [0.52, 13.04, 25.26], [3.89, 11.82, 25.38], [5.25, 7.88, 26.36], [1.95, 9.1, 26.49], [0.41, 10.36, 27.84], [1.36, 14.02, 28.42], [4.68, 13.2, 28.65], [6.56, 8.85, 29.67], [3.33, 10.11, 29.39], [3.82, 14.18, 30.69], [2.12, 10.92, 32.64], [5.81, 11.69, 31.44], [5.64, 0.05, 56.67], [1.19, 13.18, 55.04], [4.52, 10.57, 55.04], [1.17, 10.17, 55.03], [4.51, 13.58, 55.02], [0.89, 0.04, 55.31], [2.83, 0.05, 53.68], [6.17, 0.06, 53.34], [4.4, 13.11, 51.73], [1.06, 10.65, 51.73], [4.45, 10.08, 51.73], [1.12, 13.67, 51.73], [4.39, 0.05, 51.76], [6.08, 0.06, 50.03], [2.74, 0.06, 50.03], [1.08, 13.1, 48.28], [4.41, 10.66, 48.28], [1.07, 10.08, 48.29], [4.41, 13.67, 48.28], [1.07, 0.05, 48.28], [2.74, 0.06, 46.54], [6.08, 0.06, 46.54], [4.41, 13.1, 44.8], [1.07, 10.66, 44.8], [4.41, 10.08, 44.8], [1.08, 13.67, 44.8], [4.41, 0.05, 44.8], [6.08, 0.06, 43.06], [2.74, 0.06, 43.06], [1.08, 13.1, 41.31], [4.41, 10.66, 41.31], [1.07, 10.08, 41.31], [4.41, 13.67, 41.31], [1.07, 0.05, 41.31], [2.74, 0.06, 39.57], [6.08, 0.06, 39.57], [4.43, 13.11, 37.87], [1.08, 10.64, 37.91], [4.42, 10.05, 37.9], [1.16, 13.66, 37.94], [4.42, 0.08, 37.85], [6.22, 0.0, 36.22], [2.94, 0.03, 35.85], [1.31, 13.23, 34.52], [4.35, 10.51, 34.69], [1.0, 10.14, 34.68], [4.66, 13.52, 34.71], [1.0, 15.75, 34.31], [5.73, 15.72, 32.73], [2.3, 7.93, 56.67], [4.52, 5.3, 55.04], [1.18, 2.68, 55.04], [4.51, 2.29, 55.03], [1.17, 5.7, 55.02], [4.23, 7.93, 55.31], [6.17, 7.93, 53.68], [2.83, 7.94, 53.34], [1.06, 5.23, 51.73], [4.39, 2.77, 51.73], [1.12, 2.19, 51.73], [4.46, 5.79, 51.73], [1.05, 7.93, 51.76], [2.74, 7.94, 50.03], [6.08, 7.94, 50.03], [4.41, 5.22, 48.28], [1.07, 2.78, 48.28], [4.41, 2.2, 48.29], [1.08, 5.79, 48.28], [4.41, 7.93, 48.28], [6.08, 7.94, 46.54], [2.74, 7.94, 46.54], [1.08, 5.22, 44.8], [4.41, 2.78, 44.8], [1.07, 2.2, 44.8], [4.41, 5.79, 44.8], [1.07, 7.93, 44.8], [2.74, 7.94, 43.06], [6.08, 7.94, 43.06], [4.41, 5.22, 41.31], [1.07, 2.78, 41.31], [4.41, 2.2, 41.31], [1.08, 5.79, 41.31], [4.41, 7.93, 41.31], [6.08, 7.94, 39.57], [2.74, 7.94, 39.57], [1.0, 5.17, 37.89], [4.41, 2.74, 37.78], [1.14, 2.17, 37.89], [4.41, 5.77, 37.95], [1.01, 8.01, 37.84], [2.74, 7.79, 36.24], [6.04, 7.85, 35.94], [4.38, 5.28, 34.37], [1.2, 2.62, 34.59], [4.59, 2.25, 34.5], [1.01, 5.64, 34.69], [4.13, 7.92, 34.34], [2.2, 7.83, 32.78]], "relaxed_positions_A": [[5.36, 0.15, 7.49], [2.04, 0.95, 7.33], [0.81, 2.46, 8.68], [1.75, 6.05, 9.44], [5.13, 5.17, 9.5], [0.15, 1.2, 10.59], [3.54, 2.2, 10.61], [4.53, 6.54, 11.37], [2.99, 5.16, 12.59], [6.35, 3.94, 12.72], [1.05, 0.0, 13.7], [4.41, 1.22, 13.82], [2.89, 2.62, 15.03], [3.89, 6.16, 15.75], [0.61, 5.16, 15.89], [2.23, 1.22, 16.86], [5.61, 2.22, 17.0], [6.61, 6.56, 17.72], [5.09, 5.16, 18.93], [1.79, 3.94, 19.05], [3.15, 0.0, 20.03], [6.52, 1.22, 20.16], [4.99, 2.62, 21.36], [5.99, 6.16, 22.08], [2.71, 5.16, 22.22], [4.33, 1.22, 23.19], [1.04, 2.22, 23.33], [2.05, 6.56, 24.05], [0.52, 5.16, 25.26], [3.89, 3.94, 25.38], [5.25, 0.0, 26.36], [1.95, 1.22, 26.49], [0.52, 2.62, 27.8], [1.56, 6.11, 28.35], [4.95, 5.05, 28.35], [6.45, 1.17, 29.59], [3.19, 1.98, 29.83], [4.42, 6.55, 30.11], [2.97, 5.24, 31.6], [6.33, 4.15, 31.39], [5.36, 8.03, 7.49], [2.04, 8.83, 7.33], [0.81, 10.34, 8.68], [1.75, 13.93, 9.44], [5.13, 13.05, 9.5], [0.15, 9.08, 10.59], [3.54, 10.08, 10.61], [4.53, 14.42, 11.37], [2.99, 13.04, 12.59], [6.35, 11.82, 12.72], [1.05, 7.88, 13.7], [4.41, 9.1, 13.82], [2.89, 10.5, 15.03], [3.89, 14.04, 15.75], [0.61, 13.04, 15.89], [2.23, 9.1, 16.86], [5.61, 10.1, 17.0], [6.61, 14.44, 17.72], [5.09, 13.04, 18.93], [1.79, 11.82, 19.05], [3.15, 7.88, 20.03], [6.52, 9.1, 20.16], [4.99, 10.5, 21.36], [5.99, 14.04, 22.08], [2.71, 13.04, 22.22], [4.33, 9.1, 23.19], [1.04, 10.1, 23.33], [2.05, 14.44, 24.05], [0.52, 13.04, 25.26], [3.89, 11.82, 25.38], [5.25, 7.88, 26.36], [1.95, 9.1, 26.49], [0.4, 10.44, 27.75], [1.38, 14.05, 28.43], [4.73, 13.12, 28.57], [6.49, 8.92, 29.52], [3.22, 10.12, 29.44], [3.96, 14.22, 30.57], [2.13, 10.95, 32.61], [5.71, 11.63, 31.53], [5.63, 0.03, 56.69], [1.19, 13.17, 55.06], [4.52, 10.55, 55.07], [1.17, 10.15, 55.05], [4.51, 13.56, 55.04], [0.89, 0.03, 55.33], [2.83, 0.04, 53.7], [6.17, 0.04, 53.37], [4.39, 13.09, 51.75], [1.06, 10.63, 51.75], [4.45, 10.06, 51.75], [1.12, 13.66, 51.75], [4.39, 0.03, 51.78], [6.08, 0.04, 50.05], [2.74, 0.04, 50.05], [1.07, 13.08, 48.31], [4.41, 10.64, 48.31], [1.07, 10.07, 48.31], [4.41, 13.65, 48.31], [1.07, 0.04, 48.31], [2.74, 0.04, 46.56], [6.08, 0.04, 46.56], [4.41, 13.08, 44.82], [1.07, 10.64, 44.82], [4.41, 10.07, 44.82], [1.07, 13.65, 44.82], [4.41, 0.04, 44.82], [6.08, 0.04, 43.08], [2.74, 0.04, 43.08], [1.07, 13.08, 41.33], [4.41, 10.64, 41.33], [1.07, 10.07, 41.34], [4.41, 13.65, 41.34], [1.07, 0.04, 41.34], [2.74, 0.04, 39.59], [6.08, 0.04, 39.59], [4.42, 13.1, 37.9], [1.06, 10.64, 37.97], [4.42, 10.04, 37.89], [1.16, 13.65, 37.91], [4.41, 0.06, 37.84], [6.22, 0.0, 36.24], [2.95, 0.02, 35.85], [1.28, 13.22, 34.59], [4.32, 10.53, 34.74], [0.99, 10.13, 34.65], [4.68, 13.52, 34.66], [1.0, 15.76, 34.32], [5.78, 15.72, 32.76], [2.3, 7.91, 56.69], [4.52, 5.29, 55.06], [1.18, 2.67, 55.07], [4.51, 2.27, 55.05], [1.17, 5.68, 55.04], [4.23, 7.91, 55.33], [6.17, 7.92, 53.7], [2.83, 7.92, 53.37], [1.06, 5.21, 51.75], [4.39, 2.75, 51.75], [1.12, 2.18, 51.75], [4.45, 5.78, 51.75], [1.05, 7.91, 51.78], [2.74, 7.92, 50.05], [6.08, 7.92, 50.05], [4.41, 5.2, 48.31], [1.07, 2.76, 48.31], [4.41, 2.19, 48.31], [1.07, 5.77, 48.31], [4.41, 7.92, 48.31], [6.08, 7.92, 46.56], [2.74, 7.92, 46.56], [1.07, 5.2, 44.82], [4.41, 2.76, 44.82], [1.07, 2.19, 44.82], [4.41, 5.77, 44.82], [1.07, 7.92, 44.82], [2.74, 7.92, 43.08], [6.08, 7.92, 43.08], [4.41, 5.2, 41.33], [1.07, 2.76, 41.33], [4.41, 2.19, 41.34], [1.07, 5.77, 41.34], [4.41, 7.92, 41.34], [6.08, 7.92, 39.59], [2.74, 7.92, 39.59], [1.01, 5.16, 37.92], [4.4, 2.72, 37.83], [1.14, 2.16, 37.88], [4.41, 5.77, 37.9], [1.0, 7.99, 37.83], [2.75, 7.81, 36.26], [6.05, 7.84, 35.94], [4.35, 5.26, 34.47], [1.18, 2.61, 34.66], [4.6, 2.24, 34.47], [1.02, 5.63, 34.61], [4.13, 7.95, 34.36], [2.22, 7.87, 32.83]], "largest_force_eV_per_A": 0.042}, "notes_on_the_results": {"warnings": ["Sr₄As₂O's bare levels, and so the dipole, are those of its partly filled plane, and may be far from a real surface's. So may the line-up, where the crystals hardly bond.", "In r²SCAN's narrower gaps the two crystals' bands overlap, so charge that passes between them may make the offsets too small.", "The joined cell has rearranged, moving an atom of Se in Rb₂Se₃ by 2.4 Å, and another search could end elsewhere.", "The crystals have begun to react or mix, and the values include that. These atoms have lost at least half of their shortest bonds to their own crystal, and are bonded to the other: 1 Se of Rb₂Se₃ (from Se to Sr) and 1 Se of Rb₂Se₃ (from Se to As)."]}, "run_times": ["structure search with the learned potential PET-MAD and D3 (178 atoms): 408 s on 16 vCPUs (AMD EPYC).", "r²SCAN+rVV10 potentials and edges of a bulk crystal in our DFT code, 2 runs (7 to 10 atoms): 9 to 10 s each on 16 vCPUs (AMD EPYC, Intel Xeon).", "HSE06 band edges of a bulk crystal in our DFT code, 2 runs (7 to 10 atoms): 8 to 28 s each on 16 vCPUs (AMD EPYC).", "r²SCAN+rVV10 relaxation of a slab in our DFT code, 3 runs (80 to 178 atoms): 196 to 1,223 s each on 16 vCPUs (AMD EPYC, Intel Xeon).", "r²SCAN+rVV10 single point of a slab in our DFT code, 3 runs (80 to 178 atoms): 104 to 717 s each on 16 vCPUs (Intel Xeon)."]}